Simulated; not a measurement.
{"title": "Diffusion of Pt through Ti₃SiC₂, as an interstitial", "series": ["Guests in Ti₃SiC₂, between the sites", "Pt in conducting carbides, between the sites"], "method": "Plane-wave PAW DFT in our DFT code, in a neutral periodic cell of the ideal crystal, of fixed size, at 0 K, with no zero-point energy or spin–orbit coupling. The learned potential PET-OMat-S 1.0 proposed starting structures, and gives none of the values. r²SCAN relaxed them with quicker settings: a 2×2×2 k-mesh, a smearing of 0.2 eV, coarser grids, larger cores for a host's late metals, and plane waves that fade out around 390 eV. r²SCAN's energies are single points at those structures, on a 6×6×4 mesh (interpolated from a coarser one) with that cutoff at 570 eV and a search for lower electronic and magnetic states, and are extrapolated from a smearing of 0.1 eV to none. PBEsol, RPBE and optB86b-vdW gave single points on the coarse mesh, with spin only where r²SCAN has moments and with those structures stretched to each one's own lattice, and take r²SCAN's correction for the mesh.", "search": "The potential found 18 forms and tried 58 paths between them. r²SCAN then made 18 relaxations, screened the saddles that could matter by single points, and made 8 climbing-image elastic bands, from bent starts. No saddle's vibrations were calculated. The search lets the guest push out a host atom that stays near, but adds no other defect to the ideal crystal. This is diffusion through the perfect lattice, while in a real film grain boundaries are often much faster.", "definitions": "The migration barrier is the highest saddle of the lowest path found on which the guest can travel without end, over the defect's lowest form. The highest saddle over the guest's own element is the solution energy plus the barrier. The guest comes from face-centred cubic Pt. The host's formation energy takes its carbon from diamond. A relaxation volume is by how much the defect would swell the crystal at a fixed shape (which the bulk modulus also assumes), and directions are on the conventional cell's three axes.", "known_errors": "Interstitials' barriers in compounds haven't been checked against measurements. In tests, a final mesh 1.6 times as dense moved 9 barriers by 0.01 eV on average (0.4% of their size, and 0.03 eV at most), and 21 vacancies' formation energies by 0.03 eV on average (1.4% of their size, and 0.13 eV at most). Cells of twice the size moved 14 barriers by 0.09 eV on average (3.0% of their size, and 0.39 eV at most), and 12 vacancies' formation energies by 0.07 eV on average (2.3% of their size, and 0.29 eV at most). VASP in our DFT code's place moved 7 barriers by 0.01 eV on average (0.3% of their size, and 0.02 eV at most), and 4 vacancies' formation energies by 0.01 eV on average (0.3% of their size, and 0.02 eV at most). The search can miss a lower path or form. Of 53 routes that a test searched again, twice as hard and with other potentials, 4 ended with a saddle or a resting form over 0.1 eV lower, and 2 with one that much higher, by up to 23% of the barrier. ", "host": {"name": "Ti₃SiC₂", "structure": "layered MAX phase", "space_group": "P6_3/mmc (194)", "r²SCAN lattice constants, Å": [3.067, 3.067, 17.681], "r²SCAN bulk modulus, GPa": 193, "supercell": "192 sites, at least 12.27 Å from their images", "formation energy, eV per atom": {"r²SCAN": -0.97, "PBEsol": -0.93, "RPBE": -0.86, "optB86b-vdW": -0.93}, "r²SCAN mean Bader charges, e": {"Ti": 1.63, "Si": -1.05, "C": -1.92}}, "values": {"migration barrier, eV": {"r²SCAN": 0.23, "PBEsol": 0.22, "RPBE": 0.19, "optB86b-vdW": 0.2}, "solution energy, eV": {"r²SCAN": -0.16, "PBEsol": 0.14, "RPBE": 0.03, "optB86b-vdW": 0.21}, "highest saddle over the guest's own element, eV": {"r²SCAN": 0.07, "PBEsol": 0.36, "RPBE": 0.22, "optB86b-vdW": 0.41}, "directions": "That barrier is for travel within the (0 0 1) plane or any equivalent. No way in all three dimensions was established.", "agreement": "r²SCAN, PBEsol, RPBE and optB86b-vdW put the migration barrier from 0.19 to 0.23 eV, a spread of 17% of r²SCAN's value."}, "rates": {"about": "Each is log₁₀ of a rate in s⁻¹, as ν exp(−E/kT) with that functional's energy. ν is 1.6 THz, the frequency in a sine-shaped well of the limiting hop's r²SCAN height, length and mass. That leaves out the entropy and the number of equivalent hops, which can add two or more decades, and an error of 0.1 eV is 0.75 decades at 400 °C. Where the barrier is under a few kT, this law doesn't hold.", "one interstitial's passages over the highest saddle": {"100 °C": {"r²SCAN": 9.1, "PBEsol": 9.2, "RPBE": 9.7, "optB86b-vdW": 9.6}, "400 °C": {"r²SCAN": 10.5, "PBEsol": 10.5, "RPBE": 10.8, "optB86b-vdW": 10.7}, "800 °C": {"r²SCAN": 11.1, "PBEsol": 11.2, "RPBE": 11.3, "optB86b-vdW": 11.3}}}, "the lowest form, in r²SCAN": {"form": "The guest lies off the sites, 1.07 Å from the nearest. Empty or shared site: Si (1.1 Å from the guest). An atom of Si (2.3 Å from the guest) lies off the sites, 2.31 Å from an atom of Si.", "guest's nearest atoms' distances, Å": {"Si": [2.31, 2.4, 2.51, 2.78], "Ti": [2.52, 2.52, 2.8, 2.8]}, "guest's Bader charge, e": -2.01, "guest's Bader volume, Å³": 23.0, "guest's moment, μB": 0.0, "relaxation volume, Å³": 14.3, "atoms around the guest (x y z from it, Å)": "Si 1.52 -1.74 0.00; Si -1.41 1.94 0.00; Si 1.84 1.71 0.00; Ti -1.30 -0.11 2.16; Ti -1.30 -0.11 -2.16; Si -2.58 -1.04 0.00; Ti 1.86 -0.14 2.09; Ti 1.86 -0.14 -2.09; Ti 0.26 2.48 2.05; Ti 0.26 2.48 -2.05; C 0.29 0.73 3.20; C 0.29 0.73 -3.20; Ti 0.28 -2.82 2.03; Ti 0.28 -2.82 -2.03"}, "the highest saddle, in r²SCAN": {"on a hop in which": "the guest moves 1.51 Å", "guest's nearest atoms' distances, Å": {"Si": [2.26, 2.5, 2.5], "Ti": [2.48, 2.48]}, "guest's Bader charge, e": -2.05, "guest's Bader volume, Å³": 23.3, "guest's moment, μB": 0.0, "relaxation volume, Å³": 14.7, "atoms around the guest (x y z from it, Å)": "Si -1.96 1.13 0.00; Ti 1.03 -0.59 2.18; Ti 1.03 -0.59 -2.18; Si 2.48 0.30 0.00; Si 0.99 -2.30 0.00; Ti -0.57 2.11 -2.04; Ti -2.11 -0.56 -2.04; Ti -2.11 -0.56 2.04; Ti -0.57 2.11 2.04; Si 1.06 3.03 0.00; Si -2.09 -2.44 0.00"}, "path": {"about": "Energies here are r²SCAN's with the quicker settings, over form A, which is the lowest with the final ones. These hops can be repeated without end, and each round advances the guest by 2.66 Å along [1 2 0] on average.", "forms": {"A": {"energy, eV": 0.0, "form": "The guest lies off the sites, 1.07 Å from the nearest. Empty or shared site: Si (1.1 Å from the guest). An atom of Si (2.3 Å from the guest) lies off the sites, 2.31 Å from an atom of Si."}}, "hops": [{"from": "A", "to": "A", "in which": "an atom of Si moves 1.5 Å, the guest moves 1.33 Å and an atom of Si moves 1.31 Å", "top, eV": 0.2}, {"from": "A", "to": "A", "in which": "the guest moves 1.51 Å", "top, eV": 0.24}]}, "run_times": ["r²SCAN relaxation of the perfect supercell, in our DFT code (192 atoms): 189 s on 16 vCPUs (AMD EPYC).", "r²SCAN single points at the full cutoff, on the fine mesh with a search for lower electronic states, and on the coarse mesh, in our DFT code, 4 runs (192 to 193 atoms): 70 to 85 s each on one H100.", "single points in PBEsol, RPBE, optB86b-vdW, in our DFT code, 2 runs (192 to 193 atoms): 15 to 39 s each on one H100.", "relaxations of a reference crystal or molecule in each functional, in our DFT code, 10 runs (1 to 12 atoms): 9 to 50 s each on 8 vCPUs (AMD EPYC, AMD EPYC 9755, Intel Xeon 6975P-C).", "a search for forms and paths with the learned potential PET-OMat-S 1.0, which only proposes structures (193 atoms): 2,958 s on 8 vCPUs (AMD EPYC).", "a stretch of the search for the lowest path, which is many r²SCAN relaxations and elastic bands, in our DFT code (193 atoms): 604 s on one H100."]}